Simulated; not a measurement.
{"formula": "PbBi2Te2Se2", "space_group": "R-3m", "property": "band gap", "method": {"name": "HSE06, without phonons or spin–orbit coupling, but for the values that name the coupling", "program": "dft", "known_error": "In our tests on 56 compounds of Tl, Pb or Bi, HSE06 without spin–orbit coupling missed the measured gap by 0.5 eV on average, and was usually too wide."}, "notes": ["The change that spin–orbit coupling makes to the gap is from HSE06 made self-consistent with it.", "The gap with the coupling is the one to compare with measurement.", "In our tests on 16 gaps under 4 eV, HSE06 with the coupling was 0.2 eV narrower than measured on average, and it can be 1 eV narrower in an ionic crystal.", "Coordinates of k are in the reciprocal axes of the conventional cell.", "The remaining notes are on the crystal's structure and ground state.", "The ground state's two gaps alone don't show whether spin–orbit coupling has inverted the bands."], "caution": "Some of these results are doubtful; see the notes after them.", "values": {"band_gap_eV": 0.73, "gap_type": "direct", "valence_top_at": "zone-boundary point k = (0, 0, 1.5)", "conduction_bottom_at": "zone-boundary point k = (0, 0, 1.5)", "least_direct_gap_eV": 0.73, "band_gap_with_spin_orbit_eV": 0.13, "least_direct_gap_with_spin_orbit_eV": 0.13}, "structure": {"cell": {"a": 4.313, "c": 41.543}, "sites": [["Pb", "3a", 0, 0, 0], ["Bi", "6c", 0, 0, 0.4209], ["Te", "6c", 0, 0, 0.1295], ["Se", "6c", 0, 0, 0.2904]], "relaxed_in": "r²SCAN+rVV10", "starting_structure": "a guess, made by putting other elements into another crystal's structure, and relaxing or resizing it with learned potentials"}, "ground_state": {"method": "r²SCAN+rVV10", "program": "dft", "energy_above_hull_meV_per_atom": 0, "band_gap_eV": 0.57, "band_gap_with_spin_orbit_eV": 0.17, "magnetic_order": "none"}, "notes_on_the_results": {"notes": ["In so narrow a gap the coupling may have inverted the bands, which this calculation doesn't check."]}, "run_times": {"this_property": ["HSE06 single point with band energies (7 atoms, 100 k-points, bands at 4 k-points): 30 s on 16 vCPUs (AMD EPYC).", "HSE06+SOC single point with band energies, 4 runs (7 atoms, 100 k-points): from 96 s (bands at 1 k-point) to 3.2 min (bands at 3 k-points) on 32 vCPUs (AMD EPYC), summing to 11 min.", "Together these used 5.8 vCPU-hours."]}}